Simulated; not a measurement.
{"material": "Pm-3m RuAl(100) on Cm B₄C(010)", "family": "metals on semiconductors and insulators", "design": {"substrate": "B4C", "film": "RuAl", "fit": 1}, "method": "One abrupt interface between two stoichiometric slabs in vacuum, at 0 K, with the film strained to the substrate. Indices are on the axes of each space group's standard setting. Each crystal was relaxed beforehand in r²SCAN+rVV10 in VASP. The learned potential PET-MAD ranked its faces and endings, and with D3 chose the arrangement, and but for magnetic metals and some other magnets set the film's thinning and inner displacements and each slab's far face, which DFT holds as they are. r²SCAN+rVV10 in our DFT code (PAW, 480 eV, dipole correction) relaxed up to 6 Å on each side of the interface, and the same atoms of each slab alone, for up to three pairs of endings. The values are those of the pair with the highest work of separation less the cost of its two cuts, which is the potential's less what the bare slabs gain in DFT. Band edges are those of the unstrained bulk crystals in HSE06, plus any spin–orbit shift from r²SCAN in VASP, lined up by the atoms' potentials in each slab's middle, and followed to the interface along any field there.", "check_against_measurements": {"summary": "The barriers were compared with published measurements on 249 pairs, whatever face was measured and with a pair's two barriers related by its measured gap, and were 0.45 eV off for electrons and 0.53 for holes (root mean square), with the largest misses on wide gaps. Their differences between two substrates under one metal beat predicting none, though for electrons only narrowly without the gaps of over 5 eV, but those between two metals on one substrate didn't: they were 0.44 eV off against 0.38, though 70% of those measured at 0.2 eV or more had the right sign. The works were compared with those of 62 pairs, mostly from liquid drops on ceramics or glass and then raised by 28% (the median by which the solid metals' calculated surface energies exceed their liquids' measured surface tensions), and were 0.76 J/m² too high on average, most of all on nitrides, SiC and diamond, and their differences were worse than predicting none (1.04 against 0.54 J/m²). The dipole is unchecked. Where two metals' barriers were calculated to differ by 0.65 eV or more, the measured difference was typically a third of that, so a ranking of metals is the calculation's, and may not hold in real contacts. The 25 electron barriers that were calculated at 0.6 eV or less, with 1.5 eV or more for holes, were 0.5 eV too low on average. About a fifth of the library was added after this comparison: most of its magnets, ordered alloys and semimetals, every crystal of over 24 atoms, and those with Pr, Nd or a noble gas. Eleven electron barriers with those metals, seven of them Cr's, were then 0.77 eV off, or 0.43 without Cr on BN, which was 2.2 eV too low. Three more were stopped unfinished.", "properties": {"electron barrier": {"bar": "missed, with an error in a change of substrate of 0.63 eV, against a bar of 0.40 and 1.31 for predicting no change", "least_change_taken_as_resolved": "0.65 eV"}, "hole barrier": {"bar": "missed, with an error in a change of substrate of 0.80 eV, against a bar of 0.40 and 1.71 for predicting no change", "least_change_taken_as_resolved": "0.8 eV"}}, "failed": {"a barrier's change between two metals on one substrate": "an error of 0.44 eV, against a bar of 0.40 and 0.38 for predicting no change", "work of separation": "an error in a change of 1.04 J/m², against a bar of 0.45 and 0.54 for predicting no change"}}, "known_limit": "Against measurements of liquid metals on crystals with a gap, this method's works of separation did worse than predicting no change. They are those of ideal, clean faces, and can be many times the measured ones, above all on diamond, SiC and nitrides.", "warnings": ["B₄C is a small ordered cell, which stands for a crystal whose mixed atoms are usually disordered. Its gap and band edges may differ from a random one's by a few tenths of an eV.", "Real boron carbide's gap is much narrower than any ordered cell's.", "Nothing tests how far the two crystals would react in time, or whether this interface could be grown. Other faces, endings or oxygen contents can give very different values."], "caution": "Some of these results are doubtful; see the notes after them.", "substrate": {"formula": "B4C", "space_group": "Cm", "lattice_lengths_A": [8.747, 5.592, 5.041], "face": "(010)", "cells_in_the_ending": 1, "outer_planes_before_relaxing": "B₂, B₂ at 0.5 Å, B₄C₃ at 1.4 Å, B₂ at 2.3 Å", "on_the_relaxed_bare_face": "each element's outermost atom lies at a depth of 0.0 Å for B and 1.2 Å for C", "hse06_gap_eV": 3.78, "r2scan_rvv10_gap_without_spin_orbit_coupling_eV": 3.19, "spin_orbit_coupling_included": false, "bare_ionisation_energy_eV": 6.37, "bare_electron_affinity_eV": 2.59}, "film": {"formula": "RuAl", "space_group": "Pm-3m", "lattice_lengths_A": [2.979, 2.979, 2.979], "face": "(100)", "cells_in_the_ending": 1, "outer_planes_before_relaxing": "Ru, Al at 1.5 Å, Ru at 3.0 Å", "on_the_relaxed_bare_face": "each element's outermost atom lies at a depth of 0.0 Å for Ru and 1.5 Å for Al", "note": "The lattice lengths are the unstrained crystal's, and the bare levels the strained film's.", "bare_work_function_eV": 4.52}, "fit": "13 cells of RuAl(100) on 3 of B₄C(010), with [013] along [102], in 115.9 Å² and 374 atoms; the film is strained by +3.4% and −2.7% in the plane and +0.0% along its normal", "values": {"electron_barrier_eV": 2.36, "hole_barrier_eV": 1.42, "work_of_separation_J_per_m2": 5.69, "shortest_distance_across_A": 1.94, "interface_dipole_eV": -0.43}, "standard_errors": {}, "definitions": {"electron_barrier_eV": "The substrate's conduction edge less the Fermi level.", "hole_barrier_eV": "The Fermi level less the substrate's valence edge.", "work_of_separation_J_per_m2": "The energy to part the interface into two relaxed slabs, with the film still strained.", "shortest_distance_across_A": "The shortest distance between an atom of the substrate and one of the film.", "interface_dipole_eV": "How far joining raises the film's levels against the substrate's, from where a common vacuum level puts them."}, "search": ["the learned potential PET-MAD, with D3's dispersion, relaxed 32 placings of 4 pairs of endings, and has a work of separation of 5.41 J/m² for this one", "B₄C ends, before relaxing and in one cell of its face, in B₂, B₂ at 0.5 Å, B₄C₃ at 1.4 Å, B₂ at 2.3 Å", "RuAl ends, before relaxing and in one cell of its face, in Ru, Al at 1.5 Å, Ru at 3.0 Å"], "other_endings": ["in the same DFT with B₄C ending in B, B₂ at 0.5 Å, B at 1.0 Å, B₄C₃ at 1.9 Å (the cut goes through a plane of B₂, and leaves it partly filled, with B), which ranks 0.42 J/m² behind: electron barrier 2.45 eV, hole barrier 1.34 eV, dipole −0.26 eV and work of separation 5.01 J/m², with a bare ionisation energy of 6.12 eV for B₄C and Ru–B nearest across (its joined cell's furthest atom, of B, moved 1.57 Å; less sure, for states deep in a bare slab's gap, a rearranged joined cell and the start of a reaction or of mixing)"], "bonding": "shortest distance across 1.94 Å (Ru–B, the film's atom first); contacts within 1.17 times their covalent radii and 0.7 Å of both atoms' shortest: Ru–B 42.3 per nm² at 1.94–2.57 Å, Ru–C 6.0 per nm² at 2.10–2.56 Å, Al–B 1.7 per nm² at 2.17–2.40 Å", "structure": {"cell_A": [[5.872, 7.666, 0.0], [-9.252, 7.666, 0.0], [0.0, 0.0, 40.96]], "symbols": "B B B B B B B B C C C B B B B B B B B B B B B C C C B B B B B B B B B B B B C C C B B B B B B B B B B B B C C C B B B B B B B B B B B B C C C B B B B B B B B B B B B C C C B B B B B B B B B B B B C C C B B B B B B B B B B B B C C C B B B B B B B B B B B B C C C B B B B B B B B B B B B C C C B B B B B B B B B B B B C C C B B B B B B B B B B B B C C C B B B B B B B B B B B B C C C B B B B B B B B B B B B C C C B B B B B B B B B B B B C C C B B B B B B B B B B B B C C C B B B B B B B B B B B B C C C B B B B B B B B B B B B C C C B B B B Al Ru Al Ru Al Ru Al Ru Al Ru Al Ru Al Ru Al Ru Al Ru Al Ru Al Ru Al Ru Al Ru Al Ru Al Ru Al Ru Al Ru Al Ru Al Ru Al Ru Al Ru Al Ru Al Ru Al Ru Al Ru Al Ru Al Ru Al Ru Al Ru Al Ru Al Ru Al Ru Al Ru Al Ru Al Ru Al Ru Al Ru Al Ru Al Ru Al Ru Al Ru Al Ru Al Ru Al Ru Al Ru Al Ru Al Ru Al Ru Al Ru Al Ru Al Ru Al Ru", "substrate_atoms": 270, "positions_from_the_learned_potential_A": [[-1.21, 12.54, 6.61], [-5.67, 5.7, 6.6], [0.2, 11.83, 7.13], [-7.07, 6.41, 7.14], [-1.31, 11.43, 7.91], [-4.58, 5.27, 7.92], [-5.52, 6.82, 7.89], [-0.91, 9.14, 7.66], [-2.15, 12.97, 7.94], [0.1, 8.23, 8.02], [-1.94, 10.05, 8.01], [-7.11, 6.59, 8.85], [0.25, 11.68, 8.85], [0.87, 8.69, 9.27], [-2.68, 9.57, 9.28], [-5.61, 5.76, 9.34], [-1.25, 12.51, 9.36], [-2.69, 7.86, 9.82], [0.87, 10.39, 9.83], [-4.21, 7.67, 10.72], [-1.67, 9.08, 10.72], [-2.64, 10.59, 10.71], [-3.04, 12.98, 10.76], [-0.03, 9.17, 10.72], [-1.96, 12.05, 10.72], [-4.94, 6.26, 10.71], [0.86, 10.4, 11.62], [-2.68, 7.86, 11.62], [-1.24, 12.52, 12.07], [-5.61, 5.76, 12.09], [-2.67, 9.59, 12.14], [0.87, 8.68, 12.15], [0.26, 11.69, 12.6], [-7.12, 6.57, 12.61], [-1.28, 11.5, 13.51], [-4.61, 5.25, 13.51], [-5.58, 6.77, 13.51], [-0.95, 9.15, 13.51], [-2.13, 13.01, 13.51], [0.14, 8.22, 13.51], [-2.02, 10.1, 13.51], [-7.12, 6.57, 14.41], [0.26, 11.69, 14.42], [0.87, 8.68, 14.87], [-2.67, 9.59, 14.88], [-5.61, 5.76, 14.93], [-1.24, 12.52, 14.95], [-2.68, 7.86, 15.4], [0.86, 10.4, 15.41], [-4.21, 7.66, 16.31], [-1.68, 9.08, 16.31], [-2.64, 10.6, 16.31], [-3.06, 12.99, 16.31], [-0.03, 9.17, 16.31], [-1.97, 12.06, 16.31], [-4.95, 6.27, 16.31], [0.86, 10.4, 17.21], [-2.68, 7.86, 17.22], [-1.24, 12.52, 17.67], [-5.61, 5.76, 17.68], [-2.67, 9.59, 17.73], [0.87, 8.68, 17.74], [0.26, 11.69, 18.19], [-7.12, 6.57, 18.2], [-1.28, 11.52, 19.11], [-4.61, 5.26, 19.12], [-5.58, 6.75, 19.1], [-0.88, 9.15, 19.04], [-2.14, 13.0, 19.12], [0.18, 8.19, 19.09], [-1.96, 10.09, 19.07], [-7.1, 6.54, 19.99], [0.26, 11.73, 19.98], [0.88, 8.65, 20.46], [-2.71, 9.57, 20.35], [-5.58, 5.76, 20.58], [-1.23, 12.53, 20.58], [-2.7, 7.84, 20.81], [0.86, 10.45, 20.89], [-4.21, 7.68, 21.92], [-1.73, 9.03, 21.71], [-2.67, 10.61, 21.71], [-3.1, 13.05, 22.38], [-0.14, 9.21, 21.6], [-2.12, 12.06, 21.8], [-4.9, 6.3, 21.89], [0.62, 10.54, 22.55], [-2.32, 7.42, 22.39], [-2.49, 10.57, 23.5], [0.22, 8.96, 23.07], [3.0, 4.87, 6.61], [-4.84, 13.37, 6.6], [-4.84, 11.83, 7.13], [3.01, 6.41, 7.14], [-6.36, 11.43, 7.91], [-3.75, 12.94, 7.92], [4.56, 6.82, 7.89], [-5.95, 9.14, 7.66], [2.06, 5.3, 7.94], [-4.94, 8.23, 8.02], [-6.98, 10.05, 8.01], [2.97, 6.59, 8.85], [-4.79, 11.68, 8.85], [-4.17, 8.69, 9.27], [-7.72, 9.57, 9.28], [-4.78, 13.43, 9.34], [2.96, 4.85, 9.36], [-7.73, 7.86, 9.82], [-4.17, 10.39, 9.83], [-0.0, 0.01, 10.72], [-6.71, 9.08, 10.72], [1.57, 2.93, 10.71], [1.17, 5.32, 10.76], [-5.07, 9.17, 10.72], [2.25, 4.38, 10.72], [-4.11, 13.93, 10.71], [-4.18, 10.4, 11.62], [-7.72, 7.86, 11.62], [2.97, 4.85, 12.07], [-4.78, 13.42, 12.09], [-7.72, 9.59, 12.14], [-4.17, 8.68, 12.15], [-4.79, 11.69, 12.6], [2.97, 6.57, 12.61], [-6.32, 11.5, 13.51], [-3.78, 12.92, 13.51], [4.5, 6.77, 13.51], [-5.99, 9.15, 13.51], [2.08, 5.34, 13.51], [-4.9, 8.22, 13.51], [-7.06, 10.1, 13.51], [2.97, 6.57, 14.41], [-4.79, 11.69, 14.42], [-4.17, 8.68, 14.87], [-7.72, 9.59, 14.88], [-4.78, 13.42, 14.93], [2.97, 4.85, 14.95], [-7.72, 7.86, 15.4], [-4.18, 10.4, 15.41], [-3.38, 15.33, 16.31], [-6.72, 9.08, 16.31], [1.57, 2.94, 16.31], [1.15, 5.32, 16.31], [-5.07, 9.17, 16.31], [2.24, 4.39, 16.31], [-4.12, 13.93, 16.31], [-4.18, 10.4, 17.21], [-7.72, 7.86, 17.22], [2.97, 4.85, 17.67], [-4.78, 13.42, 17.68], [-7.72, 9.59, 17.73], [-4.17, 8.68, 17.74], [-4.79, 11.69, 18.19], [2.97, 6.57, 18.2], [2.92, 3.86, 19.12], [-3.78, 12.93, 19.14], [4.5, 6.76, 19.11], [-5.99, 9.14, 19.0], [2.07, 5.33, 19.12], [-4.92, 8.19, 19.04], [-7.03, 10.1, 19.11], [2.94, 6.55, 20.01], [-4.81, 11.72, 20.01], [-4.2, 8.65, 20.36], [-7.7, 9.6, 20.48], [-4.82, 13.45, 20.58], [2.95, 4.86, 20.59], [-7.68, 7.83, 20.97], [-4.2, 10.37, 20.85], [-9.21, 7.66, 21.85], [-6.7, 9.05, 21.8], [1.51, 2.99, 22.05], [1.01, 5.27, 22.58], [-5.1, 9.15, 21.62], [2.24, 4.46, 21.97], [-4.1, 14.01, 21.86], [-4.13, 10.2, 22.55], [-7.47, 7.54, 22.73], [2.71, 3.59, 23.3], [-5.07, 8.85, 23.32], [-2.04, 4.87, 6.61], [-0.63, 5.7, 6.6], [-0.63, 4.17, 7.13], [-2.03, 6.41, 7.14], [-2.15, 3.76, 7.91], [0.46, 5.27, 7.92], [-0.48, 6.82, 7.89], [-1.74, 1.48, 7.66], [-2.98, 5.3, 7.94], [5.14, 8.23, 8.02], [-2.77, 2.39, 8.01], [-2.07, 6.59, 8.85], [-0.58, 4.01, 8.85], [0.04, 1.02, 9.27], [2.36, 9.57, 9.28], [-0.56, 5.76, 9.34], [-2.08, 4.85, 9.36], [2.35, 7.86, 9.82], [0.04, 2.72, 9.83], [0.83, 7.67, 10.72], [3.37, 9.08, 10.72], [-3.47, 2.93, 10.71], [-3.87, 5.32, 10.76], [-0.86, 1.5, 10.72], [-2.79, 4.38, 10.72], [0.1, 6.26, 10.71], [0.03, 2.73, 11.62], [2.36, 7.86, 11.62], [-2.07, 4.85, 12.07], [-0.57, 5.76, 12.09], [2.37, 9.59, 12.14], [0.04, 1.02, 12.15], [-0.58, 4.02, 12.6], [-2.08, 6.57, 12.61], [-2.11, 3.83, 13.51], [0.43, 5.25, 13.51], [-0.54, 6.77, 13.51], [-1.78, 1.49, 13.51], [-2.96, 5.34, 13.51], [5.18, 8.22, 13.51], [-2.85, 2.44, 13.51], [-2.08, 6.57, 14.41], [-0.58, 4.02, 14.42], [0.04, 1.02, 14.87], [2.37, 9.59, 14.88], [-0.57, 5.76, 14.93], [-2.07, 4.85, 14.95], [2.36, 7.86, 15.4], [0.03, 2.73, 15.41], [0.83, 7.66, 16.31], [3.36, 9.08, 16.31], [-3.47, 2.94, 16.31], [-3.89, 5.32, 16.31], [-0.86, 1.51, 16.31], [-2.8, 4.39, 16.31], [0.09, 6.27, 16.31], [0.03, 2.73, 17.21], [2.36, 7.86, 17.22], [-2.07, 4.85, 17.67], [-0.57, 5.76, 17.68], [2.37, 9.59, 17.73], [0.04, 1.02, 17.74], [-0.58, 4.02, 18.19], [-2.08, 6.57, 18.2], [-2.12, 3.83, 19.12], [0.43, 5.26, 19.12], [-0.52, 6.75, 19.11], [-1.76, 1.47, 19.08], [-2.97, 5.31, 19.1], [5.2, 8.2, 19.09], [-2.83, 2.41, 19.13], [-2.08, 6.51, 19.95], [-0.59, 4.06, 19.97], [0.09, 1.01, 20.4], [2.37, 9.58, 20.53], [-0.57, 5.75, 20.55], [-2.08, 4.84, 20.58], [2.36, 7.81, 21.05], [0.03, 2.73, 20.81], [0.8, 7.58, 22.02], [3.43, 9.03, 21.85], [-3.45, 2.95, 22.07], [-3.7, 5.58, 22.51], [-0.85, 1.54, 21.69], [-2.78, 4.46, 21.99], [-0.01, 6.23, 21.96], [-0.37, 2.92, 22.4], [2.73, 7.61, 22.83], [1.62, 9.84, 23.68], [-0.22, 1.48, 23.36], [-2.57, 10.52, 34.36], [-2.99, 8.45, 33.1], [-2.57, 10.52, 31.55], [-2.99, 8.45, 30.1], [-2.58, 10.52, 28.64], [-3.01, 8.43, 27.1], [-2.6, 10.56, 25.83], [-2.96, 8.55, 23.92], [-4.26, 12.88, 34.36], [-4.67, 10.81, 33.1], [-4.25, 12.88, 31.55], [-4.67, 10.81, 30.1], [-4.24, 12.89, 28.62], [-4.68, 10.83, 27.2], [-4.22, 12.91, 25.69], [-4.74, 10.83, 24.3], [-7.61, 6.98, 34.36], [-2.15, 12.58, 33.1], [-7.61, 6.98, 31.55], [-2.15, 12.58, 30.1], [-7.59, 6.99, 28.62], [-2.11, 12.61, 27.14], [-7.57, 6.99, 25.62], [-2.13, 12.52, 24.09], [-5.09, 8.75, 34.36], [-5.51, 6.68, 33.1], [-5.09, 8.75, 31.55], [-5.5, 6.69, 30.1], [-5.1, 8.75, 28.62], [-5.49, 6.72, 27.1], [-5.11, 8.75, 25.71], [-5.56, 6.8, 23.83], [3.31, 7.57, 34.36], [2.9, 5.5, 33.1], [3.32, 7.57, 31.55], [2.9, 5.51, 30.1], [3.33, 7.57, 28.62], [2.9, 5.53, 27.13], [3.4, 7.54, 25.71], [2.76, 5.53, 23.96], [-0.04, 1.67, 34.36], [5.41, 7.27, 33.1], [-0.04, 1.67, 31.55], [5.42, 7.28, 30.1], [-0.03, 1.67, 28.62], [5.46, 7.26, 27.11], [-0.06, 1.63, 25.71], [-3.71, 14.87, 23.95], [2.48, 3.44, 34.36], [-7.19, 9.04, 33.1], [2.48, 3.44, 31.55], [-7.19, 9.04, 30.1], [2.45, 3.44, 28.62], [-7.2, 9.05, 27.11], [2.45, 3.49, 25.78], [-7.15, 9.18, 23.97], [1.63, 9.93, 34.36], [1.21, 7.86, 33.1], [1.63, 9.93, 31.55], [1.22, 7.86, 30.1], [1.65, 9.93, 28.63], [1.2, 7.82, 27.17], [1.65, 9.9, 25.88], [1.24, 7.83, 24.29], [-1.72, 4.03, 34.36], [-2.14, 1.97, 33.1], [-1.72, 4.03, 31.55], [-2.14, 1.97, 30.1], [-1.73, 4.03, 28.61], [-2.11, 1.95, 27.14], [-1.75, 4.0, 25.62], [3.62, 9.47, 24.09], [0.8, 5.8, 34.36], [0.38, 3.73, 33.1], [0.8, 5.8, 31.55], [0.38, 3.74, 30.1], [0.78, 5.78, 28.62], [0.34, 3.73, 27.1], [0.75, 5.74, 25.66], [0.36, 3.63, 24.05], [-0.05, 12.29, 34.36], [-0.47, 10.22, 33.1], [-0.05, 12.29, 31.55], [-0.47, 10.22, 30.1], [-0.03, 12.31, 28.62], [-0.47, 10.22, 27.21], [0.0, 12.41, 25.66], [-0.5, 10.27, 24.4], [-3.41, 6.39, 34.36], [-3.82, 4.32, 33.1], [-3.4, 6.39, 31.55], [-3.82, 4.33, 30.1], [-3.41, 6.39, 28.61], [-3.81, 4.35, 27.11], [-3.41, 6.39, 25.57], [-3.85, 4.2, 24.1], [-0.89, 8.16, 34.36], [-1.31, 6.09, 33.1], [-0.89, 8.16, 31.55], [-1.3, 6.1, 30.1], [-0.91, 8.14, 28.62], [-1.34, 6.07, 27.07], [-0.94, 8.11, 25.71], [-1.6, 5.89, 23.56]], "relaxed_positions_A": [[-1.21, 12.54, 6.61], [-5.67, 5.7, 6.6], [0.2, 11.83, 7.13], [-7.07, 6.41, 7.14], [-1.31, 11.43, 7.91], [-4.58, 5.27, 7.92], [-5.52, 6.82, 7.89], [-0.91, 9.14, 7.66], [-2.15, 12.97, 7.94], [0.1, 8.23, 8.02], [-1.94, 10.05, 8.01], [-7.11, 6.59, 8.85], [0.25, 11.68, 8.85], [0.87, 8.69, 9.27], [-2.68, 9.57, 9.28], [-5.61, 5.76, 9.34], [-1.25, 12.51, 9.36], [-2.69, 7.86, 9.82], [0.87, 10.39, 9.83], [-4.21, 7.67, 10.72], [-1.67, 9.08, 10.72], [-2.64, 10.59, 10.71], [-3.04, 12.98, 10.76], [-0.03, 9.17, 10.72], [-1.96, 12.05, 10.72], [-4.94, 6.26, 10.71], [0.86, 10.4, 11.62], [-2.68, 7.86, 11.62], [-1.24, 12.52, 12.07], [-5.61, 5.76, 12.09], [-2.67, 9.59, 12.14], [0.87, 8.68, 12.15], [0.26, 11.69, 12.6], [-7.12, 6.57, 12.61], [-1.28, 11.5, 13.51], [-4.61, 5.25, 13.51], [-5.58, 6.77, 13.51], [-0.95, 9.15, 13.51], [-2.13, 13.01, 13.51], [0.14, 8.22, 13.51], [-2.02, 10.1, 13.51], [-7.12, 6.57, 14.41], [0.26, 11.69, 14.42], [0.87, 8.68, 14.87], [-2.67, 9.59, 14.88], [-5.61, 5.76, 14.93], [-1.24, 12.52, 14.95], [-2.68, 7.86, 15.4], [0.86, 10.4, 15.41], [-4.21, 7.66, 16.31], [-1.68, 9.08, 16.31], [-2.64, 10.6, 16.31], [-3.06, 12.99, 16.31], [-0.03, 9.17, 16.31], [-1.97, 12.06, 16.31], [-4.95, 6.27, 16.31], [0.86, 10.4, 17.21], [-2.68, 7.86, 17.22], [-1.24, 12.52, 17.67], [-5.61, 5.76, 17.68], [-2.67, 9.59, 17.73], [0.87, 8.68, 17.74], [0.26, 11.69, 18.19], [-7.12, 6.57, 18.2], [-1.28, 11.5, 19.1], [-4.62, 5.25, 19.12], [-5.59, 6.76, 19.09], [-0.9, 9.13, 19.1], [-2.14, 13.01, 19.09], [0.18, 8.18, 19.11], [-1.98, 10.07, 19.08], [-7.12, 6.57, 19.98], [0.24, 11.69, 20.01], [0.9, 8.56, 20.5], [-2.7, 9.59, 20.41], [-5.66, 5.75, 20.53], [-1.3, 12.54, 20.54], [-2.7, 7.81, 20.95], [0.83, 10.35, 20.92], [-4.25, 7.6, 21.86], [-1.71, 9.06, 21.76], [-2.68, 10.6, 21.85], [-3.32, 12.82, 22.51], [-0.1, 9.15, 21.64], [-2.05, 12.11, 21.86], [-5.05, 6.29, 21.85], [0.66, 10.17, 22.64], [-2.63, 7.75, 22.71], [-1.34, 11.43, 23.02], [-0.53, 8.88, 23.34], [3.0, 4.87, 6.61], [-4.84, 13.37, 6.6], [-4.84, 11.83, 7.13], [3.01, 6.41, 7.14], [-6.36, 11.43, 7.91], [-3.75, 12.94, 7.92], [4.56, 6.82, 7.89], [-5.95, 9.14, 7.66], [2.06, 5.3, 7.94], [-4.94, 8.23, 8.02], [-6.98, 10.05, 8.01], [2.97, 6.59, 8.85], [-4.79, 11.68, 8.85], [-4.17, 8.69, 9.27], [-7.72, 9.57, 9.28], [-4.78, 13.43, 9.34], [2.96, 4.85, 9.36], [-7.73, 7.86, 9.82], [-4.17, 10.39, 9.83], [-0.0, 0.01, 10.72], [-6.71, 9.08, 10.72], [1.57, 2.93, 10.71], [1.17, 5.32, 10.76], [-5.07, 9.17, 10.72], [2.25, 4.38, 10.72], [-4.11, 13.93, 10.71], [-4.18, 10.4, 11.62], [-7.72, 7.86, 11.62], [2.97, 4.85, 12.07], [-4.78, 13.42, 12.09], [-7.72, 9.59, 12.14], [-4.17, 8.68, 12.15], [-4.79, 11.69, 12.6], [2.97, 6.57, 12.61], [-6.32, 11.5, 13.51], [-3.78, 12.92, 13.51], [4.5, 6.77, 13.51], [-5.99, 9.15, 13.51], [2.08, 5.34, 13.51], [-4.9, 8.22, 13.51], [-7.06, 10.1, 13.51], [2.97, 6.57, 14.41], [-4.79, 11.69, 14.42], [-4.17, 8.68, 14.87], [-7.72, 9.59, 14.88], [-4.78, 13.42, 14.93], [2.97, 4.85, 14.95], [-7.72, 7.86, 15.4], [-4.18, 10.4, 15.41], [-3.38, 15.33, 16.31], [-6.72, 9.08, 16.31], [1.57, 2.94, 16.31], [1.15, 5.32, 16.31], [-5.07, 9.17, 16.31], [2.24, 4.39, 16.31], [-4.12, 13.93, 16.31], [-4.18, 10.4, 17.21], [-7.72, 7.86, 17.22], [2.97, 4.85, 17.67], [-4.78, 13.42, 17.68], [-7.72, 9.59, 17.73], [-4.17, 8.68, 17.74], [-4.79, 11.69, 18.19], [2.97, 6.57, 18.2], [2.94, 3.85, 19.1], [-3.78, 12.93, 19.1], [4.51, 6.78, 19.09], [-5.99, 9.15, 19.07], [2.08, 5.35, 19.12], [-4.92, 8.2, 19.07], [-7.04, 10.11, 19.09], [2.98, 6.57, 20.0], [-4.78, 11.71, 19.99], [-4.18, 8.66, 20.4], [-7.65, 9.62, 20.48], [-4.77, 13.45, 20.53], [2.98, 4.89, 20.54], [-7.65, 7.85, 20.99], [-4.18, 10.39, 20.9], [-9.14, 7.62, 21.9], [-6.63, 9.11, 21.83], [1.64, 3.0, 21.93], [1.16, 5.39, 22.48], [-5.04, 9.19, 21.75], [2.28, 4.53, 21.88], [-4.08, 13.92, 21.83], [-4.23, 10.33, 22.64], [-7.49, 7.79, 22.8], [2.99, 3.86, 23.11], [-4.32, 8.65, 23.26], [-2.04, 4.87, 6.61], [-0.63, 5.7, 6.6], [-0.63, 4.17, 7.13], [-2.03, 6.41, 7.14], [-2.15, 3.76, 7.91], [0.46, 5.27, 7.92], [-0.48, 6.82, 7.89], [-1.74, 1.48, 7.66], [-2.98, 5.3, 7.94], [5.14, 8.23, 8.02], [-2.77, 2.39, 8.01], [-2.07, 6.59, 8.85], [-0.58, 4.01, 8.85], [0.04, 1.02, 9.27], [2.36, 9.57, 9.28], [-0.56, 5.76, 9.34], [-2.08, 4.85, 9.36], [2.35, 7.86, 9.82], [0.04, 2.72, 9.83], [0.83, 7.67, 10.72], [3.37, 9.08, 10.72], [-3.47, 2.93, 10.71], [-3.87, 5.32, 10.76], [-0.86, 1.5, 10.72], [-2.79, 4.38, 10.72], [0.1, 6.26, 10.71], [0.03, 2.73, 11.62], [2.36, 7.86, 11.62], [-2.07, 4.85, 12.07], [-0.57, 5.76, 12.09], [2.37, 9.59, 12.14], [0.04, 1.02, 12.15], [-0.58, 4.02, 12.6], [-2.08, 6.57, 12.61], [-2.11, 3.83, 13.51], [0.43, 5.25, 13.51], [-0.54, 6.77, 13.51], [-1.78, 1.49, 13.51], [-2.96, 5.34, 13.51], [5.18, 8.22, 13.51], [-2.85, 2.44, 13.51], [-2.08, 6.57, 14.41], [-0.58, 4.02, 14.42], [0.04, 1.02, 14.87], [2.37, 9.59, 14.88], [-0.57, 5.76, 14.93], [-2.07, 4.85, 14.95], [2.36, 7.86, 15.4], [0.03, 2.73, 15.41], [0.83, 7.66, 16.31], [3.36, 9.08, 16.31], [-3.47, 2.94, 16.31], [-3.89, 5.32, 16.31], [-0.86, 1.51, 16.31], [-2.8, 4.39, 16.31], [0.09, 6.27, 16.31], [0.03, 2.73, 17.21], [2.36, 7.86, 17.22], [-2.07, 4.85, 17.67], [-0.57, 5.76, 17.68], [2.37, 9.59, 17.73], [0.04, 1.02, 17.74], [-0.58, 4.02, 18.19], [-2.08, 6.57, 18.2], [-2.11, 3.83, 19.12], [0.42, 5.25, 19.14], [-0.55, 6.75, 19.13], [-1.77, 1.48, 19.12], [-2.97, 5.33, 19.11], [5.21, 8.23, 19.11], [-2.84, 2.42, 19.12], [-2.09, 6.54, 19.99], [-0.58, 4.04, 20.03], [0.13, 1.01, 20.44], [2.39, 9.55, 20.51], [-0.6, 5.76, 20.61], [-2.1, 4.85, 20.59], [2.44, 7.82, 21.05], [0.08, 2.76, 20.99], [0.88, 7.55, 22.09], [3.52, 9.06, 21.82], [-3.44, 2.93, 21.96], [-4.01, 5.37, 22.32], [-0.75, 1.55, 21.77], [-3.01, 4.4, 21.81], [-0.01, 6.22, 22.02], [0.08, 2.72, 22.78], [2.79, 7.75, 22.84], [1.91, 10.44, 23.72], [0.11, 1.04, 23.37], [-2.4, 11.09, 34.35], [-2.82, 9.03, 33.09], [-2.4, 11.09, 31.54], [-2.82, 9.03, 30.09], [-2.43, 11.09, 28.62], [-2.86, 9.04, 27.04], [-2.38, 11.16, 25.8], [-2.52, 9.55, 23.8], [-4.09, 13.45, 34.35], [-4.5, 11.39, 33.09], [-4.08, 13.45, 31.54], [-4.5, 11.39, 30.09], [-4.08, 13.44, 28.61], [-4.55, 11.34, 27.12], [-3.99, 13.42, 25.84], [-4.59, 11.59, 24.2], [-7.44, 7.56, 34.35], [-1.99, 13.15, 33.09], [-7.44, 7.55, 31.54], [-1.98, 13.16, 30.09], [-7.42, 7.58, 28.59], [-1.9, 13.18, 27.14], [-7.47, 7.51, 25.57], [-1.99, 13.06, 24.15], [-4.92, 9.32, 34.35], [-5.34, 7.26, 33.09], [-4.92, 9.32, 31.54], [-5.34, 7.26, 30.09], [-4.94, 9.31, 28.6], [-5.31, 7.31, 27.04], [-4.93, 9.29, 25.49], [-5.58, 7.06, 23.8], [3.48, 8.14, 34.35], [3.06, 6.08, 33.09], [3.48, 8.14, 31.54], [3.07, 6.08, 30.09], [3.48, 8.11, 28.61], [3.04, 6.02, 27.09], [3.43, 8.04, 25.7], [2.62, 5.85, 23.94], [0.13, 2.25, 34.35], [5.58, 7.85, 33.09], [0.13, 2.25, 31.54], [5.59, 7.85, 30.09], [0.17, 2.25, 28.61], [5.58, 7.85, 27.09], [0.08, 2.27, 25.62], [-4.32, 14.68, 23.77], [2.65, 4.02, 34.35], [-7.02, 9.62, 33.09], [2.65, 4.02, 31.54], [-7.02, 9.62, 30.09], [2.62, 3.98, 28.6], [-7.04, 9.59, 26.99], [2.51, 3.97, 25.65], [-7.28, 9.68, 23.87], [1.8, 10.5, 34.35], [1.38, 8.44, 33.09], [1.8, 10.5, 31.54], [1.38, 8.44, 30.09], [1.83, 10.51, 28.64], [1.37, 8.42, 27.16], [1.92, 10.49, 25.89], [1.32, 8.4, 24.15], [-1.56, 4.61, 34.35], [-1.97, 2.54, 33.09], [-1.55, 4.61, 31.54], [-1.97, 2.54, 30.09], [-1.55, 4.61, 28.62], [-1.92, 2.5, 27.15], [-1.59, 4.66, 25.82], [3.84, 9.75, 23.92], [0.96, 6.38, 34.35], [0.55, 4.31, 33.09], [0.97, 6.37, 31.54], [0.55, 4.31, 30.09], [0.95, 6.36, 28.61], [0.51, 4.31, 27.11], [0.91, 6.37, 25.72], [0.01, 4.43, 24.04], [0.11, 12.86, 34.35], [-0.3, 10.8, 33.09], [0.12, 12.86, 31.54], [-0.3, 10.8, 30.09], [0.15, 12.91, 28.63], [-0.28, 10.85, 27.22], [0.24, 12.97, 25.66], [-0.09, 10.86, 24.4], [-3.24, 6.97, 34.35], [-3.66, 4.9, 33.09], [-3.24, 6.96, 31.54], [-3.65, 4.9, 30.09], [-3.25, 7.0, 28.61], [-3.64, 4.94, 27.16], [-3.23, 6.97, 25.52], [-3.35, 4.73, 24.13], [-0.72, 8.73, 34.35], [-1.14, 6.67, 33.09], [-0.72, 8.73, 31.54], [-1.13, 6.67, 30.09], [-0.74, 8.74, 28.62], [-1.17, 6.72, 27.13], [-0.74, 8.77, 25.76], [-1.14, 6.89, 23.98]], "largest_force_eV_per_A": 0.078}, "notes_on_the_results": {"warnings": ["Alone, the slab of B₄C has states deep in its gap, as a face that isn't fully reconstructed does. Its bare levels, the dipole and the work may therefore be far from a real surface's, and so may the line-up where the crystals hardly bond.", "The joined cell has rearranged, moving an atom of B in B₄C by 2.4 Å, and another search could end elsewhere.", "The crystals have begun to react or mix, and the values include that. These atoms have lost at least half of their shortest bonds to their own crystal, and are bonded to the other: 3 B of B₄C (from B to Ru).", "Alone, the slab of B₄C has rearranged, moving an atom of B by 2.1 Å, much as in the joined cell. Its bare levels are that slab's, and the work is measured against it."]}, "run_times": ["structure search with the learned potential PET-MAD and D3 (374 atoms): 1,761 s on 16 vCPUs (AMD EPYC).", "r²SCAN+rVV10 potentials and edges of a bulk crystal in our DFT code (15 atoms): 5 s on 16 vCPUs (AMD EPYC).", "HSE06 band edges of a bulk crystal in our DFT code (15 atoms): 6 s on 16 vCPUs (AMD EPYC).", "r²SCAN+rVV10 relaxation of a slab in our DFT code, 7 runs (104 to 374 atoms): 239 to 2,847 s each on 16 vCPUs (AMD EPYC).", "r²SCAN+rVV10 single point of a slab in our DFT code, 2 runs (374 atoms): 363 to 492 s each on 60 vCPUs (Intel Xeon).", "r²SCAN+rVV10 single point of a slab in our DFT code, 3 runs (104 to 270 atoms): 233 to 367 s each on 16 vCPUs (AMD EPYC, Intel Xeon)."]}